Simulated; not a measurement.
{"material": "amorphous Si₄₈Y₃₁La₁₃Ti₈ oxynitride with 32% N", "family": "silicate, aluminate and oxynitride glasses", "design": {"Al": 0, "Mg": 0, "Sr": 0, "La": 13, "Y": 31, "Sc": 0, "Ta": 0, "Ti": 8, "nitrogen": 32}, "nominal_atomic_percent": {"Si": 18.94, "Y": 12.23, "La": 5.13, "Ti": 3.16, "O": 41.17, "N": 19.37}, "method": "One small cell of this glass, which a learned potential quenched from the melt. r²SCAN in the DFT code relaxed the atoms without spin, in a cell whose volume the potential had set, and HSE06 was run on the result. A gap lies between a cell's highest filled and lowest empty levels at Γ, so tail and defect states count. The formation energy is from the elements' crystals and O₂ and N₂ molecules, with no correction. The quench is many orders of magnitude faster than any real melt's, and the glass has no hydrogen or pores, so a deposited film may be denser or lighter. This composition may crystallise, unmix or lose nitrogen when it is really melted.", "check_against_measurements": "None of these values has been checked against measurements.", "atoms_in_the_cell": {"La": 4, "N": 15, "O": 33, "Si": 15, "Ti": 3, "Y": 9}, "shows_crystalline_order": false, "formation_energy_ev_per_atom": -2.69, "r2scan_gap_ev": 2.047, "hse06_gap_ev": 3.159, "relaxation": {"converged": true, "steps": 15, "energy_change_ev": -0.259, "largest_force_left_ev_per_angstrom": 0.039}, "structure_from_the_learned_potential": {"cubic_cell_side_angstrom": 10.182, "positions_angstrom": {"La": [[7.057, 3.291, 2.508], [4.036, 6.63, 3.511], [8.377, 6.828, 2.391], [0.537, 5.133, 8.598]], "N": [[5.722, 4.953, 9.729], [4.474, 3.508, 7.702], [6.578, 7.582, 0.664], [9.301, 2.054, 2.303], [9.881, 8.254, 5.81], [3.978, 6.877, 0.823], [4.003, 2.59, 0.144], [8.513, 9.392, 2.117], [8.072, 3.384, 0.211], [3.24, 8.59, 6.929], [2.182, 6.718, 4.896], [2.457, 9.107, 3.471], [3.476, 0.84, 7.996], [1.069, 0.555, 6.533], [4.089, 10.179, 1.382]], "O": [[6.355, 1.11, 0.78], [9.646, 1.198, 9.803], [9.717, 0.397, 4.442], [8.727, 8.711, 9.345], [2.626, 1.718, 3.063], [8.253, 5.847, 9.324], [7.843, 6.796, 4.544], [1.262, 6.701, 0.172], [2.383, 5.107, 2.139], [4.567, 4.234, 4.51], [6.179, 1.279, 7.672], [9.348, 5.554, 6.216], [5.968, 8.848, 8.557], [2.914, 4.82, 9.669], [0.658, 3.329, 0.551], [1.748, 9.487, 9.0], [5.029, 2.196, 2.7], [6.04, 5.509, 2.218], [9.579, 4.634, 3.644], [5.517, 8.498, 4.134], [4.884, 1.727, 5.661], [7.397, 3.896, 7.729], [2.117, 6.132, 7.514], [1.184, 2.948, 7.815], [9.734, 2.92, 5.771], [7.412, 7.285, 6.999], [2.096, 2.903, 5.2], [7.476, 3.896, 5.012], [4.541, 6.591, 6.187], [7.323, 1.023, 3.78], [0.326, 7.508, 2.611], [1.468, 0.349, 1.281], [8.529, 0.257, 6.856]], "Si": [[2.884, 6.99, 6.421], [2.323, 9.901, 7.457], [8.818, 0.586, 3.059], [7.365, 4.421, 9.272], [4.793, 1.557, 1.147], [5.563, 6.204, 0.783], [8.651, 7.081, 5.912], [2.583, 5.894, 0.72], [2.662, 0.174, 2.392], [9.416, 2.463, 0.642], [4.648, 1.857, 7.384], [9.812, 9.933, 5.969], [9.07, 4.332, 5.145], [4.299, 3.928, 9.341], [1.064, 2.31, 6.331]], "Ti": [[3.881, 2.606, 4.337], [7.374, 7.594, 9.093], [1.131, 8.045, 4.169]], "Y": [[5.488, 8.606, 6.305], [0.281, 8.854, 0.602], [7.403, 1.818, 5.899], [4.002, 8.827, 9.62], [1.906, 1.676, 9.597], [6.246, 9.552, 2.41], [7.632, 0.529, 9.152], [1.076, 3.404, 2.803], [5.769, 4.804, 6.396]]}}, "structure_relaxed_by_dft": {"cubic_cell_side_angstrom": 10.182, "positions_angstrom": {"La": [[7.056, 3.351, 2.605], [3.985, 6.778, 3.454], [8.274, 6.973, 2.419], [0.53, 5.105, 8.562]], "N": [[5.72, 5.027, 9.621], [4.486, 3.504, 7.673], [6.561, 7.578, 0.59], [9.283, 2.087, 2.326], [9.841, 8.22, 5.812], [3.95, 6.89, 0.795], [4.029, 2.682, 0.173], [8.415, 9.469, 2.148], [8.043, 3.478, 0.31], [3.201, 8.561, 6.926], [2.117, 6.778, 4.822], [2.533, 9.078, 3.403], [3.476, 0.831, 8.023], [1.061, 0.511, 6.573], [3.993, 0.054, 1.275]], "O": [[6.319, 1.089, 0.702], [9.552, 1.211, 9.821], [9.873, 0.257, 4.378], [8.727, 8.647, 9.343], [2.632, 1.742, 3.039], [8.285, 5.826, 9.232], [7.829, 6.699, 4.567], [1.236, 6.694, 0.132], [2.364, 5.127, 2.088], [4.657, 4.101, 4.463], [6.165, 1.297, 7.764], [9.374, 5.534, 6.268], [6.008, 8.845, 8.492], [2.915, 4.844, 9.615], [0.638, 3.31, 0.541], [1.772, 9.494, 9.048], [5.113, 1.975, 2.737], [6.008, 5.516, 2.157], [9.667, 4.64, 3.692], [5.558, 8.5, 4.131], [4.908, 1.633, 5.694], [7.388, 3.82, 7.747], [2.074, 6.091, 7.428], [1.227, 2.901, 7.864], [9.805, 2.91, 5.794], [7.352, 7.189, 6.98], [2.215, 2.793, 5.29], [7.545, 3.917, 5.047], [4.481, 6.567, 6.107], [7.439, 1.087, 3.94], [0.271, 7.607, 2.568], [1.359, 0.392, 1.336], [8.524, 0.263, 6.813]], "Si": [[2.821, 6.985, 6.358], [2.323, 9.881, 7.495], [8.863, 0.615, 3.105], [7.372, 4.423, 9.268], [4.785, 1.561, 1.098], [5.536, 6.219, 0.737], [8.636, 7.037, 5.922], [2.561, 5.901, 0.669], [2.624, 0.193, 2.361], [9.373, 2.484, 0.661], [4.645, 1.843, 7.402], [9.815, 9.892, 5.966], [9.14, 4.334, 5.17], [4.309, 3.974, 9.301], [1.116, 2.267, 6.382]], "Ti": [[3.918, 2.504, 4.359], [7.377, 7.536, 9.067], [1.098, 8.136, 4.114]], "Y": [[5.458, 8.586, 6.294], [0.278, 8.859, 0.598], [7.431, 1.923, 6.075], [4.084, 8.816, 9.63], [1.95, 1.659, 9.662], [6.209, 9.818, 2.583], [7.591, 0.429, 9.196], [1.101, 3.443, 2.767], [5.783, 4.85, 6.395]]}}, "run_times": ["a learned potential's quench at 7 K/ps in LAMMPS, 4 melts to a run, 4 runs (398 to 403 atoms): 3,500 to 3,698 s each on 4 vCPUs (AMD EPYC).", "a learned potential's quench of 6 small cells in LAMMPS (81 atoms): 233 s on 4 vCPUs (AMD EPYC).", "r²SCAN relaxation, 6 runs (79 to 81 atoms): 55 to 120 s each on 16 vCPUs (Intel Xeon).", "r²SCAN single point, 6 runs (79 to 81 atoms): 10 to 19 s each on 16 vCPUs (Intel Xeon).", "HSE06 single point, 6 runs (79 to 81 atoms): 22 to 34 s each on 16 vCPUs (Intel Xeon)."]}